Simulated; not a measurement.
{"series": "Wet etching by HO₂⁻, keeping its O–O bond, with 3 further water molecules: Si–F, with OH or F on the centre", "what_changes": "the number of F groups on the centre", "about": "These values are gathered from the members' own records, and the series may have further members that aren't given here. A pair of members is compared in the methods that have both. The methods disagree on it if two put it in opposite orders, each by more than any stated margin, and it's otherwise too close to tell if one is within that margin. Signs are counted likewise. A percentage is null where the mean size is within the margin. Agreement between methods doesn't show that they're right.", "quantities": [{"quantity": "the free-energy barrier at 25 °C, in kJ/mol, as the largest rise from the separate reactants, their complex or an intermediate", "methods_and_checks": ["Each cluster is a free molecule, whose name gives the bond that breaks after a dash, or as atoms 1 and 2 of its SMILES, and one step's rate isn't a film's etch rate. The functionals' values are def2-TZVPD single points by PySCF 2.15.1, in SMD water unless another continuum is named, on B3LYP-D4's structures, which a learned potential proposed, and with B3LYP-D4's vibrations. Any CCSD(T) is Psi4 1.11's DLPNO, with MP2's correction to the basis limit and ωB97M-V's solvation. The separate reactants are the cluster alone, and the etchant with its waters, each at 1 mol/L but for water, which is pure. Every method's barrier is along the path whose top is the lowest found by ωB97M-V, though it may start from a minimum beside that path, and every method's highest free energy is on that same path, which needn't be the lowest by the other methods. These calculations missed their check against measurements. ωB97M-V's barriers are 13 kJ/mol (17%) off on average for molecules in water, and order 49 of 53 clearly different pairs rightly, but its differences are about as far off as the measured ones are large. Against films' etch rates it's 27 kJ/mol (30%) off for Si, Ge and their compounds, and 44 (54%) too low for metals' oxides. It orders only 24 of 35 clear pairs of films rightly, and wrongly makes nitride faster than silica in dilute HF, and Ge slower than Si in H₂O₂."], "members": [{"member": "Si(OH)₃–F", "note": "Associative.", "ωB97M-V": 31.0, "PBE0-D3(BJ)": 39.3, "r²SCAN-D4": 33.2, "LC-ωPBE-D3(BJ)": 34.3, "CCSD(T)": 33.0, "ωB97M-V in C-PCM": 28.9}, {"member": "SiF₃–F", "note": "Associative.", "ωB97M-V": 65.5, "PBE0-D3(BJ)": 67.8, "r²SCAN-D4": 58.2, "LC-ωPBE-D3(BJ)": 64.6, "CCSD(T)": 76.5, "ωB97M-V in C-PCM": 68.4}], "agreement": {"margin": 4.0, "all methods": {"on_each_member's_sign": {"agree": 2, "disagree": 0}, "on_each_pair's_order": {"agree": 1, "disagree": 0}}, "PBE0-D3(BJ) against ωB97M-V": {"on_each_member's_sign": {"agree": 2, "disagree": 0}, "on_each_pair's_order": {"agree": 1, "disagree": 0}, "mean_difference": 5.3, "mean_absolute_difference_as_percent_of_the_mean_size": 11.0, "mean_absolute_difference_in_changes_between_members_as_percent_of_their_mean_size": 17.4}, "r²SCAN-D4 against ωB97M-V": {"on_each_member's_sign": {"agree": 2, "disagree": 0}, "on_each_pair's_order": {"agree": 1, "disagree": 0}, "mean_difference": -2.55, "mean_absolute_difference_as_percent_of_the_mean_size": 9.8, "mean_absolute_difference_in_changes_between_members_as_percent_of_their_mean_size": 27.5}, "LC-ωPBE-D3(BJ) against ωB97M-V": {"on_each_member's_sign": {"agree": 2, "disagree": 0}, "on_each_pair's_order": {"agree": 1, "disagree": 0}, "mean_difference": 1.2, "mean_absolute_difference_as_percent_of_the_mean_size": 4.4, "mean_absolute_difference_in_changes_between_members_as_percent_of_their_mean_size": 12.2}, "CCSD(T) against ωB97M-V": {"on_each_member's_sign": {"agree": 2, "disagree": 0}, "on_each_pair's_order": {"agree": 1, "disagree": 0}, "mean_difference": 6.5, "mean_absolute_difference_as_percent_of_the_mean_size": 13.5, "mean_absolute_difference_in_changes_between_members_as_percent_of_their_mean_size": 26.1}, "ωB97M-V in C-PCM against ωB97M-V": {"on_each_member's_sign": {"agree": 2, "disagree": 0}, "on_each_pair's_order": {"agree": 1, "disagree": 0}, "mean_difference": 0.4, "mean_absolute_difference_as_percent_of_the_mean_size": 5.2, "mean_absolute_difference_in_changes_between_members_as_percent_of_their_mean_size": 14.5}}}, {"quantity": "the path's highest free energy above the separate reactants at 25 °C, in kJ/mol", "methods_and_checks": ["Each cluster is a free molecule, whose name gives the bond that breaks after a dash, or as atoms 1 and 2 of its SMILES, and one step's rate isn't a film's etch rate. The functionals' values are def2-TZVPD single points by PySCF 2.15.1, in SMD water unless another continuum is named, on B3LYP-D4's structures, which a learned potential proposed, and with B3LYP-D4's vibrations. Any CCSD(T) is Psi4 1.11's DLPNO, with MP2's correction to the basis limit and ωB97M-V's solvation. The separate reactants are the cluster alone, and the etchant with its waters, each at 1 mol/L but for water, which is pure. Every method's barrier is along the path whose top is the lowest found by ωB97M-V, though it may start from a minimum beside that path, and every method's highest free energy is on that same path, which needn't be the lowest by the other methods. These calculations missed their check against measurements. ωB97M-V's barriers are 13 kJ/mol (17%) off on average for molecules in water, and order 49 of 53 clearly different pairs rightly, but its differences are about as far off as the measured ones are large. Against films' etch rates it's 27 kJ/mol (30%) off for Si, Ge and their compounds, and 44 (54%) too low for metals' oxides. It orders only 24 of 35 clear pairs of films rightly, and wrongly makes nitride faster than silica in dilute HF, and Ge slower than Si in H₂O₂."], "members": [{"member": "Si(OH)₃–F", "ωB97M-V": 23.6, "PBE0-D3(BJ)": 26.2, "r²SCAN-D4": 18.3, "LC-ωPBE-D3(BJ)": 31.4, "CCSD(T)": 27.2, "ωB97M-V in C-PCM": 13.3}, {"member": "SiF₃–F", "ωB97M-V": 32.6, "PBE0-D3(BJ)": 35.4, "r²SCAN-D4": 30.2, "LC-ωPBE-D3(BJ)": 36.0, "CCSD(T)": 34.1, "ωB97M-V in C-PCM": 38.3}], "agreement": {"margin": 4.0, "all methods": {"on_each_member's_sign": {"agree": 2, "disagree": 0}, "on_each_pair's_order": {"agree": 1, "disagree": 0}}, "PBE0-D3(BJ) against ωB97M-V": {"on_each_member's_sign": {"agree": 2, "disagree": 0}, "on_each_pair's_order": {"agree": 1, "disagree": 0}, "mean_difference": 2.7, "mean_absolute_difference_as_percent_of_the_mean_size": 9.6, "mean_absolute_difference_in_changes_between_members_as_percent_of_their_mean_size": 2.2}, "r²SCAN-D4 against ωB97M-V": {"on_each_member's_sign": {"agree": 2, "disagree": 0}, "on_each_pair's_order": {"agree": 1, "disagree": 0}, "mean_difference": -3.85, "mean_absolute_difference_as_percent_of_the_mean_size": 13.7, "mean_absolute_difference_in_changes_between_members_as_percent_of_their_mean_size": 32.2}, "LC-ωPBE-D3(BJ) against ωB97M-V": {"on_each_member's_sign": {"agree": 2, "disagree": 0}, "on_each_pair's_order": {"agree": 1, "disagree": 0}, "mean_difference": 5.6, "mean_absolute_difference_as_percent_of_the_mean_size": 19.9, "mean_absolute_difference_in_changes_between_members_as_percent_of_their_mean_size": 48.9}, "CCSD(T) against ωB97M-V": {"on_each_member's_sign": {"agree": 2, "disagree": 0}, "on_each_pair's_order": {"agree": 1, "disagree": 0}, "mean_difference": 2.55, "mean_absolute_difference_as_percent_of_the_mean_size": 9.1, "mean_absolute_difference_in_changes_between_members_as_percent_of_their_mean_size": 23.3}, "ωB97M-V in C-PCM against ωB97M-V": {"on_each_member's_sign": {"agree": 2, "disagree": 0}, "on_each_pair's_order": {"agree": 1, "disagree": 0}, "mean_difference": -2.3, "mean_absolute_difference_as_percent_of_the_mean_size": 28.5, "mean_absolute_difference_in_changes_between_members_as_percent_of_their_mean_size": 177.8}}}]}